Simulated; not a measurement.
{"material": "Fm-3m LaMg₃(100) on P2₁/c La₂Si₂O₇(011)", "family": "metals on semiconductors and insulators", "design": {"substrate": "La2Si2O7", "film": "LaMg3", "fit": 1}, "method": "One abrupt interface between two stoichiometric slabs in vacuum, at 0 K, with the film strained to the substrate. Indices are on the axes of each space group's standard setting. Each crystal was relaxed beforehand in r²SCAN+rVV10 in VASP. The learned potential PET-MAD ranked its faces and endings, and with D3 chose the arrangement, and but for magnetic metals and some other magnets set the film's thinning and inner displacements and each slab's far face, which DFT holds as they are. r²SCAN+rVV10 in our DFT code (PAW, 480 eV, dipole correction) relaxed up to 6 Å on each side of the interface, and the same atoms of each slab alone, for up to three pairs of endings. The values are those of the pair with the highest work of separation less the cost of its two cuts, which is the potential's less what the bare slabs gain in DFT. Band edges are those of the unstrained bulk crystals in HSE06, plus any spin–orbit shift from r²SCAN in VASP, lined up by the atoms' potentials in each slab's middle, and followed to the interface along any field there.", "check_against_measurements": {"summary": "The barriers were compared with published measurements on 249 pairs, whatever face was measured and with a pair's two barriers related by its measured gap, and were 0.45 eV off for electrons and 0.53 for holes (root mean square), with the largest misses on wide gaps. Their differences between two substrates under one metal beat predicting none, though for electrons only narrowly without the gaps of over 5 eV, but those between two metals on one substrate didn't: they were 0.44 eV off against 0.38, though 70% of those measured at 0.2 eV or more had the right sign. The works were compared with those of 62 pairs, mostly from liquid drops on ceramics or glass and then raised by 28% (the median by which the solid metals' calculated surface energies exceed their liquids' measured surface tensions), and were 0.76 J/m² too high on average, most of all on nitrides, SiC and diamond, and their differences were worse than predicting none (1.04 against 0.54 J/m²). The dipole is unchecked. Where two metals' barriers were calculated to differ by 0.65 eV or more, the measured difference was typically a third of that, so a ranking of metals is the calculation's, and may not hold in real contacts. The 25 electron barriers that were calculated at 0.6 eV or less, with 1.5 eV or more for holes, were 0.5 eV too low on average. About a fifth of the library was added after this comparison: most of its magnets, ordered alloys and semimetals, every crystal of over 24 atoms, and those with Pr, Nd or a noble gas. Eleven electron barriers with those metals, seven of them Cr's, were then 0.77 eV off, or 0.43 without Cr on BN, which was 2.2 eV too low. Three more were stopped unfinished.", "properties": {"electron barrier": {"bar": "missed, with an error in a change of substrate of 0.63 eV, against a bar of 0.40 and 1.31 for predicting no change", "least_change_taken_as_resolved": "0.65 eV"}, "hole barrier": {"bar": "missed, with an error in a change of substrate of 0.80 eV, against a bar of 0.40 and 1.71 for predicting no change", "least_change_taken_as_resolved": "0.8 eV"}}, "failed": {"a barrier's change between two metals on one substrate": "an error of 0.44 eV, against a bar of 0.40 and 0.38 for predicting no change", "work of separation": "an error in a change of 1.04 J/m², against a bar of 0.45 and 0.54 for predicting no change"}}, "known_limit": "Against measurements of liquid metals on crystals with a gap, this method's works of separation did worse than predicting no change. They are those of ideal, clean faces, and can be many times the measured ones, above all on diamond, SiC and nitrides.", "warnings": ["Only those faces of La₂Si₂O₇ that have small cells were tried, so it may have one of lower energy.", "Nothing tests how far the two crystals would react in time, or whether this interface could be grown. Other faces, endings or oxygen contents can give very different values."], "caution": "Some of these results are doubtful; see the notes after them.", "substrate": {"formula": "La2Si2O7", "space_group": "P2_1/c", "lattice_lengths_A": [5.424, 8.746, 14.177], "face": "(011)", "cells_in_the_ending": 1, "outer_planes_before_relaxing": "La, La at 0.4 Å, O₂ at 0.9 Å, O₃ at 1.4 Å (the cut goes through a plane of La₂O, and leaves it partly filled, with La)", "on_the_relaxed_bare_face": "each element's outermost atom lies at a depth of 0.0 Å for La, 0.2 Å for O and 1.2 Å for Si", "hse06_gap_eV": 6.95, "r2scan_rvv10_gap_without_spin_orbit_coupling_eV": 5.57, "spin_orbit_coupling_included": true, "bare_ionisation_energy_eV": 5.21, "bare_electron_affinity_eV": -1.74}, "film": {"formula": "LaMg3", "space_group": "Fm-3m", "lattice_lengths_A": [7.47, 7.47, 7.47], "face": "(100)", "cells_in_the_ending": 1, "outer_planes_before_relaxing": "Mg₂, LaMg at 1.9 Å", "on_the_relaxed_bare_face": "each element's outermost atom lies at a depth of 0.0 Å for Mg and 2.0 Å for La", "note": "The lattice lengths are the unstrained crystal's, and the bare levels the strained film's.", "bare_work_function_eV": 3.39}, "fit": "3 cells of LaMg₃(100) on 1 of La₂Si₂O₇(011), with [011] along [100], in 85.6 Å² and 180 atoms; the film is strained by +2.7% and −0.4% in the plane and −0.9% along its normal", "values": {"electron_barrier_eV": 2.54, "hole_barrier_eV": 4.41, "work_of_separation_J_per_m2": 1.1, "shortest_distance_across_A": 2.01, "interface_dipole_eV": 2.59}, "standard_errors": {"electron_barrier_eV": 0.07, "hole_barrier_eV": 0.07, "interface_dipole_eV": 0.07}, "definitions": {"electron_barrier_eV": "The substrate's conduction edge less the Fermi level.", "hole_barrier_eV": "The Fermi level less the substrate's valence edge.", "work_of_separation_J_per_m2": "The energy to part the interface into two relaxed slabs, with the film still strained.", "shortest_distance_across_A": "The shortest distance between an atom of the substrate and one of the film.", "interface_dipole_eV": "How far joining raises the film's levels against the substrate's, from where a common vacuum level puts them.", "standard_errors": "Rough allowances for tied endings, a field in a slab, charge in r²SCAN's bands or a semimetal's gap on the k-mesh. They aren't statistical, and leave out the method's own error."}, "search": ["the learned potential PET-MAD, with D3's dispersion, relaxed 32 placings of 2 pairs of endings, and has a work of separation of 0.92 J/m² for this one", "La₂Si₂O₇ ends, before relaxing and in one cell of its face, in La, La at 0.4 Å, O₂ at 0.9 Å, O₃ at 1.4 Å (the cut goes through a plane of La₂O, and leaves it partly filled, with La)", "LaMg₃ ends, before relaxing and in one cell of its face, in Mg₂, LaMg at 1.9 Å"], "other_endings": [], "bonding": "shortest distance across 2.01 Å (Mg–O, the film's atom first); contacts within 1.17 times their covalent radii and 0.7 Å of both atoms' shortest: Mg–O 5.8 per nm² at 2.01–2.15 Å, Mg–Si 1.2 per nm² at 2.74 Å, Mg–La 3.5 per nm² at 3.51–4.02 Å, La–La 1.2 per nm² at 3.82 Å", "structure": {"cell_A": [[5.424, 0.0, 0.0], [-0.094, 15.782, 0.0], [0.0, 0.0, 50.4]], "symbols": "La La O O O O O La O Si O O Si O Si Si O O O La O O O O La O O O Si Si O Si O O Si O La O O O O O La La La La O O O O O La O Si O O Si O Si Si O O O La O O O O La O O O Si Si O Si O O Si O La O O O O O La La La La O O O O O La O Si O O Si O Si Si O O O La O O O O La O O O Si Si O Si O O Si O La O O O O O La La La Mg Mg Mg La Mg Mg Mg La Mg Mg Mg La Mg Mg Mg La Mg Mg Mg La Mg Mg Mg La Mg Mg Mg La Mg Mg Mg La Mg Mg Mg La Mg Mg Mg La Mg Mg Mg La Mg Mg Mg", "substrate_atoms": 132, "positions_from_the_learned_potential_A": [[4.16, 8.81, 7.2], [4.36, 2.79, 7.4], [2.6, 10.46, 7.41], [-0.06, 10.71, 7.77], [1.25, 2.45, 7.63], [4.0, 0.8, 8.02], [0.51, 7.66, 7.86], [3.93, 12.67, 8.41], [2.92, 4.25, 8.6], [1.4, 10.67, 8.51], [3.04, 7.55, 8.72], [0.16, 4.46, 8.67], [1.49, 3.54, 8.81], [5.3, 14.54, 9.08], [1.48, 7.85, 9.15], [4.06, 15.57, 9.26], [1.75, 12.05, 9.24], [2.79, 14.56, 9.4], [1.4, 9.43, 9.58], [4.2, 5.78, 10.05], [1.45, 2.93, 10.35], [1.0, 6.94, 10.38], [4.53, 12.32, 10.49], [4.27, 0.71, 10.61], [1.28, 13.65, 10.99], [3.96, 10.02, 11.57], [2.75, 4.85, 11.73], [3.74, 7.36, 11.82], [1.52, 3.78, 11.73], [4.14, 11.61, 11.88], [0.16, 4.64, 12.01], [4.21, 0.27, 12.16], [-0.08, 15.01, 12.51], [2.79, 12.22, 12.55], [3.97, 8.76, 12.56], [2.75, 15.26, 12.59], [1.4, 6.82, 12.71], [-0.04, 11.92, 12.88], [1.87, 2.88, 13.03], [4.5, 1.54, 13.12], [5.34, 8.67, 13.45], [2.75, 8.84, 13.66], [4.08, 3.81, 13.85], [1.36, 0.88, 14.01], [4.07, 13.66, 14.28], [1.35, 10.73, 14.44], [2.68, 5.7, 14.63], [0.09, 5.87, 14.84], [0.93, 13.0, 15.18], [3.55, 11.66, 15.27], [0.04, 2.62, 15.42], [4.02, 7.72, 15.58], [2.58, 15.06, 15.71], [1.45, 5.78, 15.74], [2.63, 2.32, 15.75], [-0.01, 15.32, 15.78], [1.21, 14.27, 16.13], [5.3, 9.88, 16.24], [1.28, 2.92, 16.43], [3.94, 10.74, 16.53], [1.74, 7.15, 16.54], [2.71, 9.69, 16.64], [1.45, 4.51, 16.74], [4.11, 0.99, 17.22], [1.22, 13.83, 17.69], [0.89, 2.11, 17.77], [4.54, 7.59, 17.81], [4.11, 11.64, 17.88], [1.32, 8.71, 18.35], [3.98, 5.18, 18.83], [2.71, 0.0, 18.93], [3.69, 2.54, 19.04], [1.39, 14.73, 19.04], [4.15, 6.77, 19.14], [0.03, 15.59, 19.33], [4.12, 11.21, 19.44], [5.34, 10.16, 19.79], [2.79, 7.38, 19.83], [3.97, 3.91, 19.84], [2.75, 10.42, 19.87], [1.4, 1.97, 19.99], [5.38, 7.08, 20.16], [1.78, 13.81, 20.31], [4.4, 12.47, 20.4], [5.34, 3.82, 20.73], [2.75, 3.99, 20.94], [3.98, 14.75, 21.13], [1.26, 11.81, 21.29], [4.07, 8.82, 21.56], [1.35, 5.88, 21.72], [2.68, 0.85, 21.91], [0.09, 1.02, 22.12], [0.93, 8.15, 22.46], [3.55, 6.81, 22.55], [-0.05, 13.55, 22.7], [4.02, 2.88, 22.86], [2.58, 10.21, 22.99], [1.45, 0.94, 22.99], [2.52, 13.26, 23.05], [0.01, 10.44, 23.09], [1.23, 9.4, 23.44], [5.29, 5.06, 23.53], [1.17, 13.88, 23.72], [3.94, 5.94, 23.83], [1.71, 2.34, 23.72], [2.74, 4.85, 23.85], [1.34, 15.48, 24.01], [4.03, 11.86, 24.54], [1.22, 8.93, 25.02], [0.71, 13.18, 25.08], [4.53, 2.62, 25.25], [4.1, 6.78, 25.22], [1.19, 3.98, 25.41], [3.52, 0.39, 26.36], [2.51, 10.96, 26.15], [3.45, 13.51, 26.23], [1.26, 9.95, 26.32], [3.85, 2.0, 26.56], [-0.03, 10.9, 26.42], [3.96, 6.12, 26.73], [5.25, 5.18, 26.94], [2.37, 2.56, 26.88], [3.83, 14.77, 27.11], [2.52, 5.44, 26.78], [1.33, 12.79, 27.2], [4.75, 2.1, 27.92], [1.43, 9.12, 27.73], [4.05, 7.17, 27.98], [-0.07, 14.82, 27.61], [2.71, 14.73, 28.33], [1.19, 6.87, 28.0], [1.36, 0.89, 28.1], [4.39, 14.69, 43.2], [1.68, 12.06, 42.94], [1.68, 14.69, 41.34], [4.39, 12.06, 41.28], [1.68, 12.07, 39.46], [4.39, 14.69, 39.51], [4.4, 12.06, 37.7], [1.67, 14.69, 37.64], [4.38, 14.69, 35.82], [1.68, 12.06, 35.82], [1.73, 14.66, 34.07], [4.39, 12.04, 33.98], [1.68, 11.97, 32.22], [4.58, 14.64, 32.34], [4.39, 11.79, 30.31], [2.58, 14.43, 30.26], [4.42, 9.43, 43.2], [1.71, 6.8, 42.94], [1.71, 9.43, 41.34], [4.42, 6.8, 41.28], [1.71, 6.8, 39.46], [4.42, 9.43, 39.51], [4.43, 6.8, 37.7], [1.7, 9.43, 37.64], [4.41, 9.43, 35.82], [1.72, 6.8, 35.82], [1.7, 9.44, 34.16], [4.27, 6.81, 33.99], [1.5, 6.99, 32.15], [4.32, 9.38, 32.2], [3.98, 6.94, 30.03], [1.61, 9.8, 29.66], [4.45, 4.17, 43.2], [1.74, 1.54, 42.94], [1.74, 4.17, 41.34], [4.46, 1.54, 41.28], [1.74, 1.54, 39.46], [4.45, 4.17, 39.51], [4.46, 1.54, 37.7], [1.73, 4.17, 37.64], [4.44, 4.17, 35.82], [1.75, 1.54, 35.82], [1.72, 4.21, 33.95], [4.47, 1.55, 33.99], [1.77, 1.48, 32.14], [4.4, 4.28, 32.24], [4.32, 2.42, 29.86], [1.7, 4.23, 30.42]], "relaxed_positions_A": [[4.16, 8.81, 7.2], [4.36, 2.79, 7.4], [2.6, 10.46, 7.41], [-0.06, 10.71, 7.77], [1.25, 2.45, 7.63], [4.0, 0.8, 8.02], [0.51, 7.66, 7.86], [3.93, 12.67, 8.41], [2.92, 4.25, 8.6], [1.4, 10.67, 8.51], [3.04, 7.55, 8.72], [0.16, 4.46, 8.67], [1.49, 3.54, 8.81], [5.3, 14.54, 9.08], [1.48, 7.85, 9.15], [4.06, 15.57, 9.26], [1.75, 12.05, 9.24], [2.79, 14.56, 9.4], [1.4, 9.43, 9.58], [4.2, 5.78, 10.05], [1.45, 2.93, 10.35], [1.0, 6.94, 10.38], [4.53, 12.32, 10.49], [4.27, 0.71, 10.61], [1.28, 13.65, 10.99], [3.96, 10.02, 11.57], [2.75, 4.85, 11.73], [3.74, 7.36, 11.82], [1.52, 3.78, 11.73], [4.14, 11.61, 11.88], [0.16, 4.64, 12.01], [4.21, 0.27, 12.16], [-0.08, 15.01, 12.51], [2.79, 12.22, 12.55], [3.97, 8.76, 12.56], [2.75, 15.26, 12.59], [1.4, 6.82, 12.71], [-0.04, 11.92, 12.88], [1.87, 2.88, 13.03], [4.5, 1.54, 13.12], [5.34, 8.67, 13.45], [2.75, 8.84, 13.66], [4.08, 3.81, 13.85], [1.36, 0.88, 14.01], [4.07, 13.66, 14.28], [1.35, 10.73, 14.44], [2.68, 5.7, 14.63], [0.09, 5.87, 14.84], [0.93, 13.0, 15.18], [3.55, 11.66, 15.27], [0.04, 2.62, 15.42], [4.02, 7.72, 15.58], [2.58, 15.06, 15.71], [1.45, 5.78, 15.74], [2.63, 2.32, 15.75], [-0.01, 15.32, 15.78], [1.21, 14.27, 16.13], [5.3, 9.88, 16.24], [1.28, 2.92, 16.43], [3.94, 10.74, 16.53], [1.74, 7.15, 16.54], [2.71, 9.69, 16.64], [1.45, 4.51, 16.74], [4.11, 0.99, 17.22], [1.22, 13.83, 17.69], [0.89, 2.11, 17.77], [4.54, 7.59, 17.81], [4.11, 11.64, 17.88], [1.32, 8.71, 18.35], [3.98, 5.18, 18.83], [2.71, 0.0, 18.93], [3.69, 2.54, 19.04], [1.39, 14.73, 19.04], [4.15, 6.77, 19.14], [0.03, 15.59, 19.33], [4.12, 11.21, 19.44], [5.34, 10.16, 19.79], [2.79, 7.38, 19.83], [3.97, 3.91, 19.84], [2.75, 10.42, 19.87], [1.4, 1.97, 19.99], [5.38, 7.08, 20.16], [1.78, 13.81, 20.31], [4.4, 12.47, 20.4], [5.34, 3.82, 20.73], [2.75, 3.99, 20.94], [3.98, 14.75, 21.13], [1.26, 11.81, 21.29], [4.07, 8.82, 21.56], [1.35, 5.88, 21.72], [2.68, 0.85, 21.91], [0.09, 1.02, 22.12], [0.93, 8.15, 22.46], [3.55, 6.81, 22.55], [-0.05, 13.55, 22.7], [4.02, 2.88, 22.86], [2.58, 10.21, 22.99], [1.45, 0.93, 22.99], [2.5, 13.22, 23.08], [0.0, 10.45, 23.07], [1.22, 9.41, 23.43], [5.27, 5.04, 23.55], [1.16, 13.88, 23.73], [3.91, 5.91, 23.83], [1.68, 2.35, 23.7], [2.69, 4.84, 23.81], [1.38, 15.48, 24.01], [4.03, 11.84, 24.53], [1.18, 8.97, 25.02], [0.69, 13.23, 25.11], [4.36, 2.85, 25.27], [4.0, 6.73, 25.24], [1.26, 3.88, 25.44], [4.22, 0.37, 26.05], [2.5, 10.96, 26.17], [3.46, 13.53, 26.13], [1.24, 9.97, 26.33], [3.85, 1.93, 26.48], [-0.03, 10.95, 26.46], [4.03, 6.03, 26.74], [5.42, 5.24, 26.89], [2.25, 2.04, 26.74], [3.87, 14.82, 26.93], [2.68, 5.18, 26.9], [1.36, 12.81, 27.22], [4.63, 2.19, 27.89], [1.39, 9.11, 27.72], [4.04, 7.12, 27.96], [-0.29, 14.65, 27.97], [2.64, 15.01, 28.02], [1.36, 6.86, 27.93], [1.13, 0.89, 28.38], [4.24, 14.94, 43.19], [1.54, 12.31, 42.93], [1.54, 14.95, 41.32], [4.25, 12.31, 41.27], [1.53, 12.32, 39.45], [4.24, 14.94, 39.49], [4.25, 12.31, 37.69], [1.52, 14.94, 37.63], [4.24, 14.94, 35.81], [1.54, 12.32, 35.81], [1.55, 14.85, 34.05], [4.25, 12.27, 33.83], [1.54, 12.43, 31.79], [4.31, 15.01, 32.39], [4.17, 11.45, 29.87], [3.79, 14.51, 29.65], [4.28, 9.68, 43.19], [1.57, 7.05, 42.93], [1.57, 9.68, 41.32], [4.28, 7.05, 41.27], [1.56, 7.06, 39.45], [4.27, 9.68, 39.49], [4.28, 7.05, 37.69], [1.56, 9.68, 37.63], [4.27, 9.68, 35.81], [1.57, 7.05, 35.81], [1.55, 9.83, 33.95], [4.22, 7.05, 33.99], [1.48, 7.11, 32.15], [4.24, 9.55, 32.14], [4.1, 7.07, 30.0], [1.45, 9.74, 29.67], [4.31, 4.42, 43.19], [1.6, 1.79, 42.93], [1.6, 4.42, 41.32], [4.31, 1.79, 41.27], [1.6, 1.8, 39.45], [4.3, 4.42, 39.49], [4.31, 1.79, 37.69], [1.59, 4.42, 37.63], [4.3, 4.42, 35.81], [1.6, 1.79, 35.81], [1.59, 4.36, 33.94], [4.33, 1.84, 33.99], [1.64, 1.64, 32.09], [4.28, 4.5, 32.2], [4.08, 2.69, 29.77], [1.51, 4.35, 30.39]], "largest_force_eV_per_A": 0.058}, "notes_on_the_results": {"warnings": ["The slab of La₂Si₂O₇ carries a field, by which its levels are put 0.47 eV lower at the interface than in its middle. The values are less sure for that.", "Alone, the slab of La₂Si₂O₇ has states deep in its gap, as a face that isn't fully reconstructed does. Its bare levels, the dipole and the work may therefore be far from a real surface's, and so may the line-up where the crystals hardly bond.", "The joined cell has rearranged, moving an atom of Mg in LaMg₃ by 2.4 Å, and another search could end elsewhere."]}, "run_times": ["structure search with the learned potential PET-MAD and D3 (180 atoms): 690 s on 16 vCPUs (AMD EPYC).", "r²SCAN+rVV10 potentials and edges of a bulk crystal in our DFT code (44 atoms): 11 s on 16 vCPUs (AMD EPYC).", "HSE06 band edges of a bulk crystal in our DFT code (44 atoms): 19 s on 60 vCPUs (AMD EPYC).", "r²SCAN+rVV10 relaxation of a slab in our DFT code, 3 runs (180 atoms): 9,119 to 16,614 s each on 16 vCPUs (Intel Xeon).", "r²SCAN+rVV10 single point of a slab in our DFT code (180 atoms): 10,538 s on 16 vCPUs (Intel Xeon).", "r²SCAN+rVV10 relaxation of a slab in our DFT code, 2 runs (48 to 132 atoms): 85 to 211 s each on 16 vCPUs (AMD EPYC, Intel Xeon).", "r²SCAN+rVV10 single point of a slab in our DFT code, 2 runs (48 to 132 atoms): 85 to 143 s each on 16 vCPUs (AMD EPYC, Intel Xeon)."]}